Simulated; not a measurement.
{"formula": "SrAlSi", "space_group": "P-6m2", "property": "plasma frequency and Fermi velocity", "method": {"name": "r²SCAN", "program": "The DFT code and BoltzTraP2 26.3.1", "known_error": "In our tests on 28 metals, its plasma frequencies missed the measured ones by 13% in the median and were mostly too high, most of all in the magnets Fe and FeSn, at 1.7 and 2.6 times the measured."}, "notes": ["BoltzTraP2 interpolated the bands from 384 irreducible k-points. The sums over the Fermi surface are at 300 K, without spin–orbit coupling. The plasma frequency is Drude's, unscreened. All electrons are taken to have one mean free path λ, which isn't calculated. Correlations that make electrons heavier are left out.", "The remaining notes are on the crystal's structure and ground state.", "A crystal with this formula and space group has been made, but this one began from another, predicted structure, and needn't have the same arrangement of atoms."], "values": {"plasma_frequency_eV": 3.77, "rms_fermi_velocity_1e5_m_per_s": 5.81, "resistivity_times_mean_free_path_1e-16_ohm_m2": 20.7, "lowest_plasma_frequency_eV": 2.92, "highest_plasma_frequency_eV": 4.12, "resistivity_times_mean_free_path_along_best_axis_1e-16_ohm_m2": 17.2, "resistivity_times_mean_free_path_along_worst_axis_1e-16_ohm_m2": 35.3}, "structure": {"cell": {"a": 4.253, "c": 23.871}, "sites": [["Sr", "1a", 0, 0, 0], ["Sr", "2g", 0, 0, 0.2001], ["Sr", "2g", 0, 0, 0.4002], ["Al", "1d", "1/3", "2/3", 0.5], ["Al", "2h", "1/3", "2/3", 0.3028], ["Al", "2i", "2/3", "1/3", 0.0973], ["Si", "1f", "2/3", "1/3", 0.5], ["Si", "2h", "1/3", "2/3", 0.1027], ["Si", "2i", "2/3", "1/3", 0.2975]], "relaxed_in": "r²SCAN", "starting_structure": "a guess, made by putting other elements into another crystal's structure, and relaxing or resizing it with learned potentials"}, "ground_state": {"method": "r²SCAN", "program": "dft", "energy_above_hull_meV_per_atom": 0, "magnetic_order": "none"}, "notes_on_the_results": {"notes": ["The plasma frequency is 4.12 eV in the ab plane and 2.92 along c, with a root mean square of 3.77. On their own k-mesh, these sums have 0.40 states per eV and atom at the Fermi level.", "The resistivity times λ is 17.2 × 10⁻¹⁶ Ω m² in the ab plane and 35.3 along c, with a harmonic mean of 20.7."]}, "run_times": {"this_property": ["r²SCAN single point with band energies, 7 runs (15 atoms, 162 k-points): from 9 s (bands at 32 k-points) to 44 s (bands at 320 k-points) on 16 vCPUs, summing to 2.9 min.", "BoltzTraP2, band interpolation and Boltzmann transport, 4 runs (15 atoms, 7 bands): from 3 s (32 irreducible k-points) to 15 s (384 irreducible k-points) on 4 vCPUs (Intel Xeon), summing to 26 s.", "Together these used 48 vCPU-minutes."]}}